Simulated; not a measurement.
{"formula": "Sc12Pt6Bi", "space_group": "Im-3", "property": "orbital make-up of the electronic states", "method": {"name": "r²SCAN, with Löwdin's projections of the states", "program": "our DFT code", "known_error": "In our tests on 61 crystals, our DFT code and VASP agreed within 0.05 eV on a centre and 1 point on a share nine times in ten, but another choice of orbitals often changes a share by 10 to 60% of itself, and typically moves a centre by 0.1 eV, or by 0.3 for an early metal's d and 0.7 for a metal's p."}, "notes": ["Our DFT code projects the states on free atoms' orbitals, made orthogonal by Löwdin's method, and our own script averages over energy, so counts and shares are approximate.", "A shell's centre is the mean energy of the middle 80% of its filled states, over all its element's atoms, and its marks are the means around their 10% and 90% points. Its count includes its share of the bonds, so a formally empty shell has one too.", "Energies are from the Fermi level, and states are counted down to −12 eV, or −17 for Sc 3d, Bi 6s and Bi 6p. A shell may have gaps between its marks, so its centre is a mean and needn't be a level. Weight in a distant band can pull a mark far out, and the centre too.", "Densities of states are of both spins, and are converged to about 5%, except beside narrow peaks and in dips. Those at the Fermi level are averaged over about 0.1 eV, so beside a steep edge they take in its tail.", "The rest of the states lies in shells that aren't named, such as most elements' outer s, or in no orbital, as between the atoms. Most metals' empty p shells aren't projected on, so their neighbours' counts and shares take in part of that weight.", "The d shell of Sc is wide enough to take in part of the neighbours' states, so its weight in the filled states and at the Fermi level can be too high.", "These states are calculated without spin–orbit coupling, which would split Bi 6p and Pt 5d."], "values": {"filled_shells": {"Sc 3d": {"electrons_per_atom": 1.8, "centre_eV": -1.83, "lower_mark_eV": -4.6, "upper_mark_eV": -0.2}, "Pt 5d": {"electrons_per_atom": 9.0, "centre_eV": -3.89, "lower_mark_eV": -5.0, "upper_mark_eV": -2.5}, "Bi 6s": {"electrons_per_atom": 1.7, "centre_eV": -11.84, "lower_mark_eV": -11.9, "upper_mark_eV": -10.0}, "Bi 6p": {"electrons_per_atom": 4.1, "centre_eV": -3.49, "lower_mark_eV": -4.8, "upper_mark_eV": -1.7}}, "states_at_the_fermi_level_per_eV_per_atom": 0.55, "mean_states_per_eV_per_atom_in_ranges_from_the_fermi_level": {"−1.5 to 0 eV": 0.69, "−0.3 to 0 eV": 0.99, "0 to 0.3 eV": 0.43, "0 to 1.5 eV": 0.99}, "shares_at_the_fermi_level_percent": {"Sc 3d": 75, "Pt 5d": 4, "Bi 6p": 1, "the rest": 19}, "states_at_the_fermi_level_per_eV_per_atom_of_its_element": {"Sc 3d": 0.65, "Pt 5d": 0.076, "Bi 6s": 0.017, "Bi 6p": 0.12}}, "structure": {"cell": {"a": 9.347}, "sites": [["Sc", "24g", 0, 0.1836, 0.2961], ["Pt", "12e", 0.144, 0, 0.5], ["Bi", "2a", 0, 0, 0]], "relaxed_in": "r²SCAN", "starting_structure": "a guess, made by putting other elements into a known structure and scaling its cell"}, "ground_state": {"method": "r²SCAN", "program": "our DFT code", "energy_above_hull_meV_per_atom": 142, "magnetic_order": "none"}, "notes_on_the_results": {"notes": ["Within 1.5 eV of the Fermi level the density of states, per eV and atom and averaged over about 0.1 eV, is highest (1.51) at +0.55 eV. Within 1.5 eV of the Fermi level it is lowest (0.28) at +0.30 eV."]}, "run_times": {"this_property": ["Our DFT code, r²SCAN single point with density of states (19 atoms, 6×6×6 k-mesh, 10×10×10 k-mesh for the density of states): 17 s on 16 vCPUs (AMD EPYC)."]}}